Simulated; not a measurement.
{"material": "F-43m TiPtGe(100) on Fdd2 Ba₃P₄(110)", "family": "junctions of semiconductors and insulators", "design": {"substrate": "Ba3P4", "film": "TiPtGe", "fit": 1}, "method": "One abrupt interface between two stoichiometric slabs in vacuum, at 0 K, with the film strained to the substrate. Indices are on the axes of each space group's standard setting. Each crystal was relaxed beforehand in r²SCAN+rVV10 in VASP. The learned potential PET-MAD ranked its faces and endings, and with D3 chose the arrangement, and but for magnetic metals and some other magnets set the film's thinning and inner displacements and each slab's far face, which DFT holds as they are. r²SCAN+rVV10 in our DFT code (PAW, 480 eV, dipole correction) relaxed up to 6 Å on each side of the interface, and the same atoms of each slab alone, for up to three pairs of endings. The values are those of the pair with the highest work of separation less the cost of its two cuts, which is the potential's less what the bare slabs gain in DFT. That pair's bare substrate is then looked up in a table, made once beforehand, of the slabs that this library's calculations relaxed for the same cut of that face. The lowest in the same cell and on the same k-mesh is taken, unless one on another mesh, or in a smaller cell that tiles this one, is clearly lower. Any with more paired anions is passed over. The table's slab is run as it stands, in this cell and on this k-mesh, and here it's 0.07 J/m² lower than the search's own. So the work of separation, the substrate's bare levels and the dipole are that slab's. The bare film is the search's own, and may not be its lowest. The field that carries the joined cell's band edges to the interface is still fitted with the search's own slab. Band edges are those of the unstrained bulk crystals in HSE06, plus any spin–orbit shift, lined up by the atoms' potentials in each slab's middle, and followed to the interface along any field there. The spin–orbit shifts of Ba₃P₄ and TiPtGe are from r²SCAN in VASP.", "check_against_measurements": {"summary": "The valence offsets were compared with published measurements on 103 pairs, whatever face was measured, and the conduction offsets on 40, many of them derived from measured gaps. They were 0.91 and 0.93 eV off (root mean square). Half of the valence offsets were within 0.38 eV, but 19 missed by over 1 eV, and the worst by 3.9 eV. Sorted afterwards, those with a face that is said to be made neutral by a partly filled plane, or with a warning of a field, did no better than predicting no change, and those with a gap of over 6 eV were about 1.2 eV off. The work and the dipole are unchecked. About a fifth of the library was added after this comparison: most of its magnets, ordered alloys and semimetals, every crystal of over 24 atoms, and those with Pr, Nd or a noble gas.", "properties": {"valence offset": {"bar": "missed, with a mean error in a change of 0.92 eV, against a bar of 0.35 and 1.76 for predicting no change", "least_change_taken_as_resolved": "0.95 eV"}, "conduction offset": {"bar": "missed, with a mean error in a change of 0.70 eV, against a bar of 0.35 and 1.42 for predicting no change", "least_change_taken_as_resolved": "0.95 eV"}}}, "known_limit": "Our DFT code often warns that a k-mesh, which is shifted off Γ, lacks the crystal's symmetry. For 107 bulk crystals with that warning, the HSE06 gaps were within 0.1 eV of VASP's. Its effect on the slabs is untested.", "warnings": ["Nothing tests how far the two crystals would react in time, or whether this interface could be grown. Other faces, endings or oxygen contents can give very different values."], "caution": "Some of these results are doubtful; see the notes after them.", "substrate": {"formula": "Ba3P4", "space_group": "Fdd2", "lattice_lengths_A": [14.824, 18.217, 6.184], "face": "(110)", "cells_in_the_ending": 1, "outer_planes_before_relaxing": "P, Ba₂ at 0.7 Å, P₃ at 1.8 Å, Ba₂ at 2.6 Å", "on_the_relaxed_bare_face": "each element's outermost atom lies at a depth of 0.0 Å for Ba and 0.7 Å for P", "hse06_gap_eV": 1.07, "r2scan_rvv10_gap_without_spin_orbit_coupling_eV": 0.64, "spin_orbit_coupling_included": true, "bare_ionisation_energy_eV": 2.6, "bare_electron_affinity_eV": 1.53}, "film": {"formula": "TiPtGe", "space_group": "F-43m", "lattice_lengths_A": [5.937, 5.937, 5.937], "face": "(100)", "cells_in_the_ending": 2, "outer_planes_before_relaxing": "Pt, Ti₂Ge₂ at 1.5 Å, Pt₂ at 3.0 Å", "on_the_relaxed_bare_face": "each element's outermost atom lies at a depth of 0.0 Å for Pt, 1.0 Å for Ge and 1.1 Å for Ti", "note": "The lattice lengths are the unstrained crystal's, and the bare levels the strained film's.", "hse06_gap_eV": 1.5, "r2scan_rvv10_gap_without_spin_orbit_coupling_eV": 1.1, "spin_orbit_coupling_included": true, "bare_ionisation_energy_eV": 4.93, "bare_electron_affinity_eV": 3.42}, "fit": "4 cells of TiPtGe(100) on 1 of Ba₃P₄(110), in 72.6 Å² and 152 atoms; the film is strained by +4.2% and −1.1% in the plane and −1.6% along its normal", "values": {"valence_offset_eV": -0.29, "conduction_offset_eV": 0.15, "work_of_separation_J_per_m2": 1.42, "shortest_distance_across_A": 2.34, "interface_dipole_eV": 2.04, "alignment": "between types I and II, as the two conduction edges are nearly level"}, "standard_errors": {}, "definitions": {"valence_offset_eV": "The film's valence edge less the substrate's.", "conduction_offset_eV": "The film's conduction edge less the substrate's.", "work_of_separation_J_per_m2": "The energy to part the interface into two relaxed slabs, with the film still strained.", "shortest_distance_across_A": "The shortest distance between an atom of the substrate and one of the film.", "interface_dipole_eV": "How far joining raises the film's levels against the substrate's, from where a common vacuum level puts them."}, "search": ["the learned potential PET-MAD, with D3's dispersion, relaxed 32 placings, and has a work of separation of 1.65 J/m² for this one, against its own bare slabs", "Ba₃P₄ ends, before relaxing and in one cell of its face, in P, Ba₂ at 0.7 Å, P₃ at 1.8 Å, Ba₂ at 2.6 Å", "TiPtGe(100) is made neutral by a partly filled outer plane, and ends, before relaxing and in 2 cells of its face, in Pt, Ti₂Ge₂ at 1.5 Å, Pt₂ at 3.0 Å"], "other_endings": [], "bonding": "shortest distance across 2.34 Å (Pt–P, the film's atom first); contacts within 1.17 times their covalent radii and 0.7 Å of both atoms' shortest: Pt–P 1.4 per nm² at 2.34 Å, Ti–P 2.8 per nm² at 2.46–2.47 Å, Ge–P 2.8 per nm² at 2.50–2.56 Å, Pt–Ba 2.8 per nm² at 3.15–3.62 Å, Ti–Ba 2.8 per nm² at 3.57–3.75 Å, Ge–Ba 4.1 per nm² at 3.76–3.82 Å", "structure": {"cell_A": [[6.184, 0.0, 0.0], [0.0, 11.743, 0.0], [0.0, 0.0, 60.48]], "symbols": "P Ba Ba P P P Ba Ba P P P Ba Ba P P Ba Ba P P P Ba Ba P P P Ba Ba P P Ba Ba P P P Ba Ba P P P Ba Ba P P Ba Ba P P P Ba Ba P P P Ba Ba P Pt Ti Ge Ti Ge Pt Pt Ti Ge Ti Ge Pt Pt Ti Ge Ti Ge Pt Pt Ti Ge Ti Ge Pt Pt Ti Ge Ti Ge Pt Pt Ti Ge Ti Ge Pt Pt Ti Ge Ti Ge Pt Pt Ti Ge Ti Ge Pt Pt Ti Ge Ti Ge Pt Pt Ti Ge Ti Ge Pt Pt Ti Ge Ti Ge Pt Pt Ti Ge Ti Ge Pt Pt Ti Ge Ti Ge Pt Pt Ti Ge Ti Ge Pt Pt Ti Ge Ti Ge Pt Pt Ti Ge Ti Ge Pt", "substrate_atoms": 56, "positions_from_the_learned_potential_A": [[0.3, 8.52, 7.26], [0.13, 11.53, 7.98], [1.53, 5.77, 7.99], [1.63, 8.86, 8.96], [4.81, 4.76, 8.94], [6.12, 2.97, 8.89], [3.1, 2.47, 10.14], [4.67, 8.11, 9.79], [6.15, 1.51, 10.69], [4.7, 11.54, 10.63], [1.53, 7.47, 10.81], [1.6, 10.56, 11.77], [0.04, 4.65, 11.86], [0.13, 7.81, 12.51], [3.22, 3.84, 12.98], [3.15, 7.02, 13.62], [4.69, 1.05, 13.74], [4.6, 4.17, 14.69], [1.68, 0.13, 14.74], [3.05, 10.13, 14.76], [0.0, 9.36, 15.62], [1.55, 3.48, 15.62], [3.05, 8.58, 16.48], [1.68, 6.84, 16.5], [4.6, 2.8, 16.55], [4.69, 5.92, 17.5], [3.15, 11.69, 17.62], [3.22, 3.13, 18.26], [0.13, 10.9, 18.73], [0.05, 2.34, 19.37], [1.6, 8.11, 19.49], [1.51, 11.23, 20.44], [4.77, 7.19, 20.49], [6.15, 5.45, 20.51], [3.1, 4.68, 21.37], [4.64, 10.55, 21.37], [6.15, 3.91, 22.23], [4.77, 2.16, 22.25], [1.51, 9.87, 22.3], [1.6, 1.24, 23.25], [0.05, 7.02, 23.37], [0.13, 10.2, 24.01], [3.02, 6.17, 24.47], [3.1, 9.48, 25.18], [4.75, 3.43, 25.18], [4.52, 6.72, 25.98], [1.78, 2.48, 26.4], [3.15, 0.73, 26.45], [0.17, 0.3, 28.08], [1.72, 5.85, 27.53], [3.16, 11.16, 28.28], [1.69, 9.36, 28.22], [4.83, 5.35, 27.63], [4.62, 8.26, 28.8], [3.85, 2.72, 28.93], [4.3, 5.52, 30.7], [4.32, 11.34, 53.22], [2.64, 9.74, 52.15], [2.68, 1.15, 52.27], [5.99, 1.19, 52.15], [5.96, 9.79, 52.27], [1.23, 11.34, 50.72], [4.32, 2.54, 50.71], [5.87, 4.0, 49.3], [5.87, 1.06, 49.27], [2.77, 1.08, 49.3], [2.77, 9.88, 49.27], [4.32, 11.35, 47.84], [1.22, 2.54, 47.84], [2.77, 9.88, 46.38], [2.77, 1.07, 46.38], [5.86, 1.07, 46.38], [5.86, 4.01, 46.38], [1.22, 11.35, 44.92], [4.32, 2.54, 44.92], [5.86, 4.01, 43.46], [5.86, 1.07, 43.45], [2.77, 1.07, 43.46], [2.77, 9.88, 43.45], [4.32, 11.35, 42.0], [1.22, 2.54, 42.0], [2.77, 4.01, 40.54], [2.77, 1.07, 40.53], [5.86, 1.07, 40.54], [5.86, 4.01, 40.53], [1.22, 11.35, 39.08], [4.32, 2.54, 39.08], [5.86, 4.01, 37.61], [5.86, 1.07, 37.61], [2.77, 1.07, 37.61], [2.77, 9.88, 37.61], [4.32, 11.35, 36.15], [1.22, 2.54, 36.15], [2.78, 4.0, 34.71], [2.77, 1.07, 34.71], [5.85, 1.08, 34.67], [5.85, 4.0, 34.73], [1.22, 11.34, 33.29], [4.3, 2.52, 33.21], [5.86, 4.02, 31.88], [5.75, 0.94, 31.66], [2.86, 0.84, 31.79], [2.7, 3.99, 31.86], [1.19, 2.49, 30.61], [4.32, 5.46, 53.22], [2.64, 3.87, 52.15], [2.68, 7.02, 52.27], [5.99, 7.06, 52.15], [5.96, 3.91, 52.27], [1.23, 5.47, 50.72], [4.32, 8.41, 50.71], [5.87, 9.87, 49.3], [5.87, 6.94, 49.27], [2.77, 6.95, 49.3], [2.77, 4.01, 49.27], [4.32, 5.48, 47.84], [1.22, 8.41, 47.84], [2.77, 4.01, 46.38], [2.77, 6.94, 46.38], [5.86, 6.94, 46.38], [5.86, 9.88, 46.38], [1.22, 5.48, 44.92], [4.32, 8.41, 44.92], [5.86, 9.88, 43.46], [5.86, 6.94, 43.45], [2.77, 6.94, 43.46], [2.77, 4.01, 43.45], [4.32, 5.48, 42.0], [1.22, 8.41, 42.0], [2.77, 9.88, 40.54], [2.77, 6.94, 40.53], [5.86, 6.94, 40.54], [5.86, 9.88, 40.53], [1.22, 5.48, 39.08], [4.32, 8.41, 39.08], [5.86, 9.88, 37.61], [5.86, 6.94, 37.61], [2.77, 6.94, 37.61], [2.77, 4.01, 37.61], [4.32, 5.48, 36.15], [1.22, 8.41, 36.15], [2.78, 9.89, 34.7], [2.78, 6.95, 34.73], [5.86, 6.96, 34.72], [5.86, 9.88, 34.73], [1.22, 5.51, 33.27], [4.34, 8.41, 33.26], [5.8, 10.02, 31.84], [5.98, 7.08, 31.83], [2.72, 7.03, 31.85], [2.87, 9.94, 31.75], [1.26, 8.57, 30.38]], "relaxed_positions_A": [[0.3, 8.52, 7.26], [0.13, 11.53, 7.98], [1.53, 5.77, 7.99], [1.63, 8.86, 8.96], [4.81, 4.76, 8.94], [6.12, 2.97, 8.89], [3.1, 2.47, 10.14], [4.67, 8.11, 9.79], [6.15, 1.51, 10.69], [4.7, 11.54, 10.63], [1.53, 7.47, 10.81], [1.6, 10.56, 11.77], [0.04, 4.65, 11.86], [0.13, 7.81, 12.51], [3.22, 3.84, 12.98], [3.15, 7.02, 13.62], [4.69, 1.05, 13.74], [4.6, 4.17, 14.69], [1.68, 0.13, 14.74], [3.05, 10.13, 14.76], [0.0, 9.36, 15.62], [1.55, 3.48, 15.62], [3.05, 8.58, 16.48], [1.68, 6.84, 16.5], [4.6, 2.8, 16.55], [4.69, 5.92, 17.5], [3.15, 11.69, 17.62], [3.22, 3.13, 18.26], [0.13, 10.9, 18.73], [0.05, 2.34, 19.37], [1.6, 8.11, 19.49], [1.51, 11.23, 20.44], [4.77, 7.19, 20.49], [6.15, 5.45, 20.51], [3.1, 4.68, 21.37], [4.64, 10.55, 21.37], [6.15, 3.91, 22.23], [4.77, 2.16, 22.25], [1.51, 9.87, 22.3], [1.6, 1.24, 23.25], [0.05, 7.02, 23.37], [0.13, 10.2, 24.01], [3.09, 6.21, 24.44], [3.11, 9.48, 25.17], [4.71, 3.44, 25.18], [4.58, 6.69, 26.0], [1.74, 2.47, 26.43], [3.15, 0.75, 26.43], [0.16, 0.26, 28.0], [1.64, 5.8, 27.33], [3.13, 11.12, 28.22], [1.62, 9.29, 28.24], [4.76, 5.35, 27.7], [4.59, 8.25, 28.81], [3.84, 2.72, 28.94], [4.31, 5.53, 30.7], [4.35, 11.33, 53.27], [2.67, 9.73, 52.2], [2.71, 1.14, 52.32], [6.02, 1.18, 52.2], [5.99, 9.78, 52.32], [1.26, 11.33, 50.77], [4.35, 2.53, 50.76], [5.9, 3.99, 49.35], [5.89, 1.05, 49.32], [2.79, 1.07, 49.35], [2.8, 9.87, 49.32], [4.35, 11.34, 47.89], [1.25, 2.53, 47.89], [2.8, 9.87, 46.43], [2.8, 1.06, 46.43], [5.89, 1.06, 46.43], [5.89, 4.0, 46.43], [1.25, 11.34, 44.97], [4.35, 2.53, 44.97], [5.89, 4.0, 43.51], [5.89, 1.06, 43.5], [2.8, 1.06, 43.51], [2.8, 9.87, 43.5], [4.35, 11.34, 42.05], [1.25, 2.53, 42.05], [2.8, 4.0, 40.59], [2.8, 1.06, 40.58], [5.89, 1.06, 40.59], [5.89, 4.0, 40.58], [1.25, 11.34, 39.13], [4.35, 2.53, 39.13], [5.89, 4.0, 37.66], [5.89, 1.06, 37.66], [2.8, 1.06, 37.66], [2.8, 9.87, 37.66], [4.35, 11.34, 36.2], [1.25, 2.53, 36.2], [2.81, 3.99, 34.75], [2.81, 1.07, 34.73], [5.88, 1.06, 34.72], [5.88, 3.99, 34.75], [1.25, 11.33, 33.33], [4.34, 2.52, 33.25], [5.88, 4.04, 31.87], [5.76, 0.92, 31.66], [2.94, 0.8, 31.81], [2.73, 3.99, 31.88], [1.22, 2.45, 30.68], [4.35, 5.45, 53.27], [2.67, 3.86, 52.2], [2.71, 7.01, 52.32], [6.02, 7.05, 52.2], [5.99, 3.9, 52.32], [1.26, 5.46, 50.77], [4.35, 8.4, 50.76], [5.9, 9.86, 49.35], [5.89, 6.93, 49.32], [2.79, 6.94, 49.35], [2.8, 4.0, 49.32], [4.35, 5.47, 47.89], [1.25, 8.4, 47.89], [2.8, 4.0, 46.43], [2.8, 6.93, 46.43], [5.89, 6.93, 46.43], [5.89, 9.87, 46.43], [1.25, 5.47, 44.97], [4.35, 8.4, 44.97], [5.89, 9.87, 43.51], [5.89, 6.93, 43.5], [2.8, 6.93, 43.51], [2.8, 4.0, 43.5], [4.35, 5.47, 42.05], [1.25, 8.4, 42.05], [2.8, 9.87, 40.59], [2.8, 6.93, 40.58], [5.89, 6.93, 40.59], [5.89, 9.87, 40.58], [1.25, 5.47, 39.13], [4.35, 8.4, 39.13], [5.89, 9.87, 37.66], [5.89, 6.93, 37.66], [2.8, 6.93, 37.66], [2.8, 4.0, 37.66], [4.35, 5.47, 36.2], [1.25, 8.4, 36.2], [2.8, 9.88, 34.76], [2.81, 6.94, 34.77], [5.88, 6.94, 34.77], [5.89, 9.87, 34.77], [1.25, 5.49, 33.33], [4.36, 8.39, 33.31], [5.84, 9.98, 31.89], [6.01, 7.04, 31.86], [2.73, 7.02, 31.89], [2.91, 9.92, 31.81], [1.26, 8.59, 30.44]], "largest_force_eV_per_A": 0.054}, "notes_on_the_results": {"warnings": ["The slab of TiPtGe carries a field, by which its levels are put 0.14 eV lower at the interface than in its middle. The values are less sure for that.", "Alone, the slab of TiPtGe has states deep in its gap, as a face that isn't fully reconstructed does. Its bare levels, the dipole and the work may therefore be far from a real surface's, and so may the line-up where the crystals hardly bond.", "The joined cell has next to no gap in r²SCAN, so the offsets depend on how the states there are filled.", "The joined cell has rearranged, moving an atom of P in Ba₃P₄ by 1.4 Å, and another search could end elsewhere.", "The crystals have begun to react or mix, and the values include that. These atoms have lost at least half of their shortest bonds to their own crystal, and are bonded to the other: 1 P of Ba₃P₄ (from P to Ti).", "Alone, the slab of Ba₃P₄ has rearranged, moving an atom of P by 3.2 Å. Its bare levels are that slab's, and the work is measured against it.", "The method joins the film to the table's slab again only where under 0.5 J/m² of work is left, so this joined cell is the search's own, and may not be the lowest. A lower one would have a higher work, and could have another line-up and dipole.", "The comparison with measurements had each search's own bare slabs and joined cell, so it doesn't test a work that is found this way."]}, "run_times": ["structure search with the learned potential PET-MAD and D3 (152 atoms): 283 s on 16 vCPUs (AMD EPYC).", "r²SCAN+rVV10 potentials and edges of a bulk crystal in our DFT code, 2 runs (3 to 14 atoms): 5 to 18 s each on 16 vCPUs (AMD EPYC, Intel Xeon).", "HSE06 band edges of a bulk crystal in our DFT code, 2 runs (3 to 14 atoms): 8 to 19 s each on 16 vCPUs (AMD EPYC).", "r²SCAN+rVV10 relaxation of a slab in our DFT code, 3 runs (56 to 152 atoms): 60 to 1,025 s each on 16 vCPUs (AMD EPYC).", "r²SCAN+rVV10 single point of a slab in our DFT code, 3 runs (56 to 152 atoms): 46 to 295 s each on 16 vCPUs (AMD EPYC, Intel Xeon).", "r²SCAN+rVV10 single point of the table's slab in our DFT code (56 atoms): 56 s on 16 vCPUs (Intel Xeon).", "HSE06 band edges of Ba₃P₄, at listed points and over the zone, in our DFT code (14 atoms): 31 s on 16 vCPUs (AMD EPYC).", "HSE06 band edges of TiPtGe, at listed points and over the zone, in our DFT code (3 atoms): 16 s on 16 vCPUs (Intel Xeon)."]}